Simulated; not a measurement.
{"reaction": "Ir(CH2CHCH2)(CO)2 + Si2H6 → Ir(CH2CHCH2)(SiH3)2(CO)2", "what": "Oxidative addition in the gas: the metal inserts into the Si–SiH3 bond of Si2H6.", "abbreviations": {"CH2CHCH2": "allyl"}, "about": "One reaction of two uncharged molecules in the gas. The first is a precursor for atomic layer or chemical vapour deposition, a fragment of one or the product of its earlier exchanges, and the other a co-reactant, etchant, by-product or radical that it may meet. Such reactions run where doses overlap, and are only analogues of those on a surface. The reaction was listed by rule, so the same pair may react faster in another way, and its molecules may never have been made. Each is taken as a monomer, though some, such as BH3 and many of Al's, dimerise. Formulas show which atoms are joined, and no multiple bonds.", "method": {"program": "PySCF 2.15.1, in Gaussian basis sets with density fitting. Elements beyond Kr have scalar-relativistic core potentials, and lighter ones no relativity.", "search": "The learned potential OrbMol-v2 searched each molecule's shapes, conformers and spins. It sought the path from random guesses with the bonds half made, and by drawing the free molecules together, and followed each saddle down on both sides. Isomers of one complex are taken to interconvert freely.", "structures": "The lowest few forms of each molecule and the lowest path's saddles were relaxed in ωB97X-D3(BJ), in def2-TZVP with def2-SVP on C and H. So were that path's intermediates, and the reactants' complex and the deepest one where the potential binds them by over 34 kJ/mol, in one whole spin. That functional also gave the harmonic vibrations (by finite differences), the dipoles, the Mayer bond orders and the Hirshfeld charges, whose free atoms are spherical, spin-restricted Hartree–Fock ones.", "energies": "Single points on those structures in def2-TZVPD, with no counterpoise correction. ωB97M-V is the main method, and each molecule has the spin that is lowest in it. Open shells are unrestricted, and so is a singlet saddle, pair's complex or molecule with a partly filled d shell, where ωB97X-D3(BJ) finds that lower. Those states were tested for stability only in that functional, from which the others start. The d⁰ molecules of Cr, Ru and Os were tested too, unless a doubt says otherwise, but are taken as open shells only where all four functionals prefer that by 8 kJ/mol or more, since exact exchange favours it. Other singlet molecules are restricted and untested. r²SCAN has no exact exchange, and usually puts barriers too low. Spin–orbit coupling is left out, but for the levels of free O, OH and halogen atoms, which are from separate first-order PBE0 runs in our DFT code.", "thermal_terms": "Ideal gases at 1 bar, of rigid rotors with unscaled harmonic vibrations, each in one conformer. The entropy of modes under about 100 cm⁻¹ is damped by Grimme's formula. All the methods share these terms.", "rates": "Transition-state theory from the free reactants over each saddle, with Eckart's tunnelling. That is in series with their meeting, as hard spheres 5 Å across, and with the products' parting, by detailed balance with such a meeting (or for a single product, with its falling apart at kT/h). They're forward rates, in the limit of high pressure, with any complex in a steady state. An error of 10 kJ/mol changes one eightfold at 300 °C. The shared entropies' error can be tenfold too, and isn't in the spread."}, "known_errors": ["Against measurements on small molecules, ωB97M-V missed three of our five marks. Its reaction enthalpies are off by 7 kJ/mol on average (8%) in 27 cases with no transition metal, which passed, and by 20 (24%) in 14 with one, which missed. Its 16 rates of abstraction are off threefold on average, which passed. Its 12 other rates are off twentyfold, and their changes between like cases by 106%, which missed. The worst are its only two of transition metals: Ti(NMe2)4 with NH3 is ten million times too slow, for no known reason, and Fe(CO)4 with H2, which changes spin, 20,000 times too fast. Its 20 activation energies are off by 7 kJ/mol (42%), which missed. In that order CCSD(T), which lacks that Ti case, is off by 6%, 16%, elevenfold, eightfold and 21%. Four more cases have no calculated rate. Nearly all the rates are of silanes and germanes, and none is of Mo, W, Ru, Rh or Ir, nor of an exchange between centres, a silylation, an addition to an oxo or a transfer of O.", "In 47 random cases with a rate, most of them small, a separate search from other random starts gave one over ten times higher in 1 (2%), by 300,000 times, and over ten times lower in 2.", "DFT refines only the potential's lowest saddle for a stage, unless that fails. "], "molecules": {"Ir(CH2CHCH2)(CO)2": {"spin": "singlet", "charges_e": ["Ir -0.00"], "dipole_D": 2.63, "symmetry_number": 1}, "Si2H6": {"spin": "singlet", "reacting_bonds": ["Si–Si 2.33 Å, order 0.95"], "charges_e": ["Si +0.20"], "dipole_D": 0.0, "symmetry_number": 6}, "Ir(CH2CHCH2)(SiH3)2(CO)2": {"spin": "singlet", "reacting_bonds": ["Ir–Si 2.39 Å, order 0.72", "Ir–Si 2.41 Å, order 0.73"], "charges_e": ["Ir +0.03"], "dipole_D": 3.6, "symmetry_number": 1}}, "the_parted_bond_in_the_product": "Si–Si 3.02 Å, order 0.20", "reaction_enthalpy_at_298_K_kJ_mol": {"ωB97M-V": -127.9, "PW6B95-D3(BJ)": -104.0, "PBE0-D3(BJ)": -113.9, "r²SCAN-D4": -104.7, "range": "23.9 kJ/mol, 21% of their mean size", "signs": "agree"}, "of_which_zero_point_kJ_mol": 11.3, "reaction_entropy_at_298_K_J_mol_K": -175.0, "ωB97M-V_reaction_free_energy_at_1_bar_kJ_mol": {"100 °C": -62.4, "200 °C": -44.6, "300 °C": -27.0, "400 °C": -9.5}, "paths": [{"whole_spin": "singlet", "tries": 176, "path": "The lowest found. A lower one may exist.", "stages": [{"saddle_between": "the reactants' complex and the product, by descents on the potential, whose saddle is like this one", "imaginary_mode_cm-1": "165i", "enthalpy_over_the_free_reactants_at_298_K_kJ_mol": {"ωB97M-V": 23.8, "PW6B95-D3(BJ)": 21.4, "PBE0-D3(BJ)": 19.1, "r²SCAN-D4": 23.3, "range": "4.7 kJ/mol, 21% of their mean size", "signs": "agree"}, "of_which_zero_point_kJ_mol": 6.3, "entropy_at_298_K_J_mol_K": -173.6, "parting": ["Si–Si 2.37 Å, order 0.92"], "forming": ["Ir–Si 2.98 Å, order 0.12", "Ir–Si 2.91 Å, order 0.16"], "charge_on_the_first_reactants_atoms_e": 0.09, "structure_Å": "Ir 0.00 0.00 0.00; C 1.24 0.14 -1.79; H 0.82 0.54 -2.71; H 1.79 -0.81 -1.91; C 1.70 1.05 -0.79; H 1.55 2.13 -0.90; C 2.08 0.48 0.46; H 2.62 -0.47 0.46; H 2.32 1.15 1.29; C -1.68 -0.12 -0.90; O -2.67 -0.14 -1.47; C -0.71 0.57 1.67; O -1.10 1.01 2.65; Si 0.40 -2.89 -0.63; H -0.07 -4.30 -0.50; H 1.86 -2.92 -0.94; H -0.33 -2.35 -1.79; Si 0.19 -2.36 1.68; H -1.20 -2.27 2.18; H 1.10 -1.46 2.42; H 0.67 -3.73 2.06"}]}], "rates": {"°C": [100, 200, 300, 400], "log10_rate_constant_cm3_per_molecule_and_s": {"ωB97M-V": [-18.9, -18.0, -17.5, -17.0], "PW6B95-D3(BJ)": [-18.5, -17.8, -17.2, -16.9], "PBE0-D3(BJ)": [-18.2, -17.5, -17.0, -16.7], "r²SCAN-D4": [-18.8, -18.0, -17.4, -17.0], "range": [0.7, 0.5, 0.5, 0.3]}, "ωB97M-V_log10_chance_per_collision": [-9.4, -8.6, -8.0, -7.7], "ωB97M-V_limited_at_300_°C_by": "a saddle", "ωB97M-V_tunnelling_factor_at_the_highest_saddle": [1.0, 1.0, 1.0, 1.0]}, "doubts": ["A single product has to lose its energy in collisions, so at a reactor's low pressure the rate can be far lower, or the product may fall apart in another way."], "run_times": ["search over shapes, conformers and spins, with the learned potential OrbMol-v2, 3 runs (8 to 21 atoms): 16 to 112 s each on 4 vCPUs (Intel Xeon).", "ωB97X-D3(BJ) relaxations and vibrations, and single points in four functionals, in PySCF (13 atoms): 795 s on 8 vCPUs (AMD EPYC).", "ωB97X-D3(BJ) relaxations and vibrations, and single points in four functionals, in PySCF (8 atoms): 60 s on 4 vCPUs (AMD EPYC).", "ωB97X-D3(BJ) relaxations and vibrations, and single points in four functionals, in PySCF (21 atoms): 2,408 s on 16 vCPUs (AMD EPYC).", "search for a reaction's path, with the learned potential OrbMol-v2, 2 runs (21 atoms): 968 to 1,012 s each on 16 vCPUs (AMD EPYC).", "ωB97X-D3(BJ) saddle search and vibrations, and single points in four functionals, in PySCF (21 atoms): 1,413 s on 16 vCPUs (AMD EPYC)."]}